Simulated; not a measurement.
{"title": "Diffusion of In through IrSi, as an interstitial", "series": ["Guests in IrSi, between the sites", "In in silicides, between the sites"], "method": "Plane-wave PAW DFT in our DFT code, in a neutral periodic cell of the ideal crystal, of fixed size, at 0 K, with no zero-point energy or spin–orbit coupling. The learned potential PET-OMat-S 1.0 proposed starting structures, and gives none of the values. r²SCAN relaxed them with quicker settings: a 2×2×2 k-mesh, a smearing of 0.2 eV, coarser grids, larger cores for a host's late metals, and plane waves that fade out around 390 eV. r²SCAN's energies are single points at those structures, on a 6×6×5 mesh (interpolated from a coarser one) with that cutoff at 570 eV and a search for lower electronic and magnetic states, and are extrapolated from a smearing of 0.1 eV to none. PBEsol, RPBE and optB86b-vdW gave single points on the coarse mesh, with spin only where r²SCAN has moments and with those structures stretched to each one's own lattice, and take r²SCAN's correction for the mesh.", "search": "The potential found 14 forms and tried 74 paths between them. r²SCAN then made 20 relaxations, screened the saddles that could matter by single points, and made 14 climbing-image elastic bands, from bent starts. No saddle's vibrations were calculated. The search lets the guest push out a host atom that stays near, but adds no other defect to the ideal crystal. This is diffusion through the perfect lattice, while in a real film grain boundaries are often much faster.", "definitions": "The migration barrier is the highest saddle of the lowest path found on which the guest can travel without end, over the defect's lowest form. The highest saddle over the guest's own element is the solution energy plus the barrier. The guest comes from body-centred tetragonal In. A relaxation volume is by how much the defect would swell the crystal at a fixed shape (which the bulk modulus also assumes), and directions are on the conventional cell's three axes.", "known_errors": "Interstitials' barriers in compounds haven't been checked against measurements. In tests, a final mesh 1.6 times as dense moved 9 barriers by 0.01 eV on average (0.4% of their size, and 0.03 eV at most), and 21 vacancies' formation energies by 0.03 eV on average (1.4% of their size, and 0.13 eV at most). Cells of twice the size moved 14 barriers by 0.09 eV on average (3.0% of their size, and 0.39 eV at most), and 12 vacancies' formation energies by 0.07 eV on average (2.3% of their size, and 0.29 eV at most). VASP in our DFT code's place moved 7 barriers by 0.01 eV on average (0.3% of their size, and 0.02 eV at most), and 4 vacancies' formation energies by 0.01 eV on average (0.3% of their size, and 0.02 eV at most). The search can miss a lower path or form. Of 53 routes that a test searched again, twice as hard and with other potentials, 4 ended with a saddle or a resting form over 0.1 eV lower, and 2 with one that much higher, by up to 23% of the barrier. ", "host": {"name": "IrSi", "structure": "MnP type", "space_group": "Pnma (62)", "r²SCAN lattice constants, Å": [5.54, 3.259, 6.265], "r²SCAN bulk modulus, GPa": 242, "supercell": "96 sites, at least 11.61 Å from their images", "formation energy, eV per atom": {"r²SCAN": -0.73, "PBEsol": -0.73, "RPBE": -0.66, "optB86b-vdW": -0.65}, "r²SCAN mean Bader charges, e": {"Ir": -1.32, "Si": 1.32}, "r²SCAN chemical potentials, in eV from the pure elements'": {"Ir-rich": {"Ir": 0.0, "Si": -1.46}, "Si-rich": {"Ir": -1.46, "Si": 0.0}}}, "values": {"migration barrier, eV": {"r²SCAN": 2.24, "PBEsol": 1.96, "RPBE": 2.03, "optB86b-vdW": 2.16}, "solution energy, eV": {"r²SCAN": 2.78, "PBEsol": 3.04, "RPBE": 2.79, "optB86b-vdW": 2.74}, "highest saddle over the guest's own element, eV": {"r²SCAN": 5.02, "PBEsol": 5.0, "RPBE": 4.82, "optB86b-vdW": 4.9}, "directions": "That barrier is for travel along [0 1 0] or any equivalent.", "migration barrier in all three dimensions, eV": {"r²SCAN": 2.71, "PBEsol": 2.7, "RPBE": 2.52, "optB86b-vdW": 2.58}, "agreement": "r²SCAN, PBEsol, RPBE and optB86b-vdW put the migration barrier from 1.96 to 2.24 eV, a spread of 13% of r²SCAN's value."}, "rates": {"about": "Each is log₁₀ of a rate in s⁻¹, as ν exp(−E/kT) with that functional's energy. ν is 2.9 THz, the frequency in a sine-shaped well of the limiting hop's r²SCAN height, length and mass. That leaves out the entropy and the number of equivalent hops, which can add two or more decades, and an error of 0.1 eV is 0.75 decades at 400 °C.", "one interstitial's passages over the highest saddle": {"100 °C": {"r²SCAN": -17.7, "PBEsol": -14.0, "RPBE": -15.0, "optB86b-vdW": -16.7}, "400 °C": {"r²SCAN": -4.3, "PBEsol": -2.2, "RPBE": -2.8, "optB86b-vdW": -3.7}, "800 °C": {"r²SCAN": 2.0, "PBEsol": 3.3, "RPBE": 2.9, "optB86b-vdW": 2.3}}}, "the lowest form, in r²SCAN": {"form": "The guest is on a site of Ir, 0.2 Å from its centre. An atom of Ir (2.6 Å from the guest) lies off the sites, 2.25 Å from an atom of Si.", "guest's nearest atoms' distances, Å": {"Si": [2.64, 2.68, 2.68, 2.92, 2.92, 3.01], "Ir": [2.65, 2.8, 2.85, 2.86, 2.89, 3.42, 3.42]}, "guest's Bader charge, e": 0.88, "guest's Bader volume, Å³": 14.4, "guest's moment, μB": 0.0, "relaxation volume, Å³": 27.0, "atoms around the guest (x y z from it, Å)": "Si -1.97 0.00 1.75; Ir -0.97 0.00 -2.46; Si 1.90 -1.74 0.74; Si 1.90 1.74 0.74; Ir 2.71 0.00 -0.71; Ir 0.02 -1.62 2.35; Ir 0.03 1.63 2.35; Ir -2.83 0.00 -0.57; Si -1.01 2.13 -1.73; Si -1.01 -2.13 -1.73; Si 1.34 0.00 -2.69; Ir 0.07 -3.42 -0.15; Ir 0.07 3.42 -0.15"}, "the highest saddle, in r²SCAN": {"on a hop in which": "the guest moves 2.32 Å, an atom of Si moves 2.02 Å and an atom of Si moves 2.02 Å", "guest's nearest atoms' distances, Å": {"Ir": [2.51, 2.52, 2.94, 3.09, 3.18, 3.24], "Si": [2.56, 2.61, 2.64, 2.93, 3.14]}, "guest's Bader charge, e": 0.81, "guest's Bader volume, Å³": 14.7, "guest's moment, μB": 0.0, "relaxation volume, Å³": 23.4, "atoms around the guest (x y z from it, Å)": "Ir 0.15 1.46 -2.03; Ir 0.04 -0.99 2.32; Si 1.43 -0.56 -2.05; Si -1.14 1.03 2.11; Si -0.97 -2.39 0.55; Si 1.07 2.72 -0.21; Ir 0.03 -2.40 -1.70; Ir -2.63 1.10 -1.18; Si -1.68 -0.56 -2.59; Ir -2.68 -0.75 1.53; Ir 2.81 -0.69 1.46; Ir 2.85 1.21 -1.25; Si 1.79 0.98 2.84"}, "path": {"about": "Energies here are r²SCAN's with the quicker settings, over form A, which is the lowest with the final ones. These hops can be repeated without end, and each round advances the guest by 1.63 Å along [0 1 0] on average.", "forms": {"A": {"energy, eV": 0.0, "form": "The guest is on a site of Ir, 0.2 Å from its centre. An atom of Ir (2.6 Å from the guest) lies off the sites, 2.25 Å from an atom of Si."}, "B": {"energy, eV": 0.75, "form": "The guest is on a site of Si, 0.24 Å from its centre. An atom of Si (2.5 Å from the guest) lies off the sites, 2.31 Å from an atom of Si."}}, "hops": [{"from": "B", "to": "B", "in which": "the guest moves 2.32 Å, an atom of Si moves 2.02 Å and an atom of Si moves 2.02 Å", "top, eV": 2.23}]}, "run_times": ["r²SCAN relaxation of the perfect supercell, in our DFT code (96 atoms): 40 s on 16 vCPUs (AMD EPYC).", "r²SCAN single points at the full cutoff, on the fine mesh with a search for lower electronic states, and on the coarse mesh, in our DFT code, 5 runs (96 to 97 atoms): 28 to 39 s each on one H100.", "single points in PBEsol, RPBE, optB86b-vdW, in our DFT code, 2 runs (96 to 97 atoms): 12 to 21 s each on one H100.", "relaxations of a reference crystal or molecule in each functional, in our DFT code, 8 runs (1 to 8 atoms): 8 to 105 s each on 8 vCPUs (AMD EPYC, AMD EPYC 9755, Intel Xeon 6975P-C).", "a search for forms and paths with the learned potential PET-OMat-S 1.0, which only proposes structures, 2 runs (97 atoms): 958 to 2,605 s each on 8 vCPUs (AMD EPYC, Intel Xeon).", "a stretch of the search for the lowest path, which is many r²SCAN relaxations and elastic bands, in our DFT code (97 atoms): 350 s on one H100."]}